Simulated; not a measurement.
{"property": "segregation of a dopant, solute or vacancy to a planar fault", "host": "BAs", "host_structure": "zinc-blende", "fault": "coherent twin boundary on (1 1 1)", "guest": "In on a site of B, neutral", "series": ["Guests on sites of B at the coherent twin boundary on (1 1 1) in zinc-blende BAs"], "definition": "A segregation energy is that of the cell with the guest at a site, less that with it at the reference, 7.3 Å from the fault's middle. A negative one means that the fault binds the guest. The twin is a rotated one, which keeps the crystal's polarity. The record is for this charge alone, which needn't be the stable one.", "method": "r²SCAN in VASP 6.6.1, with plane waves and PAW, in a fixed periodic cell of 288 sites, in which the faults lie 17 Å apart and the guest 11.7 Å from its images. The learned potential PET-MAD, which knows no charge, relaxed 24 starts, with the guest or its neighbours pushed off each site. r²SCAN relaxed every atom, from each ideal site, shaken and without symmetry. It took the PAW files As, B and In_d, and our own optimiser moved the atoms. Any Bader charges are critic2's, on VASP's grid, and any moments are within the PAW spheres. The plane waves had a cutoff of 400 eV, with Gaussian smearing of 0.01 eV, and energies are taken to zero width. The k-mesh was 2×2×1, shifted off Γ. Each final structure was run with and without spin, unless it had closed shells and a gap of over 0.4 eV, and the lower state kept. HSE06 and PBEsol repeated the main sites as single points on r²SCAN's structures, at 400 and 400 eV. The structures were scaled by 0.998 for PBEsol, which brings the pure host to that functional's own volume. HSE06 began from r²SCAN's spin, at the one k-point (¼, ¼, ¼) and with a coarser grid for the orbitals, and its energies add r²SCAN's change from those to its own mesh and grid. There is no spin–orbit coupling, and no vibration or temperature. Neighbours are listed out to 2.53 Å, or to 1.22 times the nearest one's distance if that is more. The clean fault's and the perfect crystal's values are from smaller cells, with their own meshes and cutoffs.", "known_errors": "No segregation energy has been checked against a measurement. Wider or longer cells moved ten guests' energies by 0.003 eV (3%) on average, and at most by 0.019. A search with about three times the starts, and harder shakes, changed one of 32 cases drawn at random by over 0.01 eV: an interstitial H, by 0.08. None of those guests had a lone pair. Any checks and tests that are quoted were made in another program, our DFT code, on like cells. On 33 cases in semiconductors, the two programs' segregation energies differed on average by 0.005 eV (2%) in r²SCAN and 0.004 (2%) in HSE06, and at most by 0.04 of 1.5 eV.", "segregation_energy_on_the_site_nearest_the_fault's_middle_eV": {"r2SCAN": -0.156, "HSE06": -0.143, "PBEsol": -0.145}, "agreement": "The methods agree on the sign. They span 0.013, or 9% of their mean size.", "sites": [{"height_ang": -1.05, "segregation_energy_eV": {"r2SCAN": -0.156, "HSE06": -0.143, "PBEsol": -0.145}, "r2SCAN": {"without_the_guest": {"stacking": "hexagonal", "neighbours_ang": "3 As at 2.073, 1 As at 2.094"}, "neighbours_ang": "3 As at 2.417, 1 As at 2.424", "move_off_the_site_ang": 0.03, "bader_charge_e": 0.6, "gap_on_a_mesh_that_misses_the_band_edges_eV": 1.67}}, {"height_ang": 1.74, "segregation_energy_eV": {"r2SCAN": -0.121, "HSE06": -0.109, "PBEsol": -0.11}, "r2SCAN": {"without_the_guest": {"stacking": "cubic", "neighbours_ang": "1 As at 2.069, 3 As at 2.074"}, "neighbours_ang": "1 As at 2.416, 3 As at 2.425", "move_off_the_site_ang": 0.01, "bader_charge_e": 0.7, "gap_on_a_mesh_that_misses_the_band_edges_eV": 1.66}}, {"height_ang": -3.81, "segregation_energy_eV": {"r2SCAN": 0.036}, "r2SCAN": {"without_the_guest": {"stacking": "cubic", "neighbours_ang": "4 As at 2.073"}, "neighbours_ang": "4 As at 2.411", "move_off_the_site_ang": 0.02, "bader_charge_e": 0.6, "gap_on_a_mesh_that_misses_the_band_edges_eV": 1.68}}, {"height_ang": 4.5, "segregation_energy_eV": {"r2SCAN": 0.007}, "r2SCAN": {"without_the_guest": {"stacking": "cubic", "neighbours_ang": "4 As at 2.072"}, "neighbours_ang": "4 As at 2.414", "move_off_the_site_ang": 0.01, "bader_charge_e": 0.6, "gap_on_a_mesh_that_misses_the_band_edges_eV": 1.67}}, {"height_ang": -6.57, "segregation_energy_eV": {"r2SCAN": 0.001}, "r2SCAN": {"without_the_guest": {"stacking": "cubic", "neighbours_ang": "4 As at 2.073"}, "neighbours_ang": "4 As at 2.414", "move_off_the_site_ang": 0.01, "bader_charge_e": 0.6, "gap_on_a_mesh_that_misses_the_band_edges_eV": 1.69}}, {"height_ang": 7.27, "role": "the reference", "stands_at_eV": 0.0, "r2SCAN": {"without_the_guest": {"stacking": "cubic", "neighbours_ang": "4 As at 2.073"}, "neighbours_ang": "4 As at 2.414", "move_off_the_site_ang": 0.01, "bader_charge_e": 0.6, "gap_on_a_mesh_that_misses_the_band_edges_eV": 1.68}}], "change_in_the_fault's_energy_for_each_percent_of_those_sites_mJ_per_m2": {"about": "It's an estimate for dilute guests spread at random, with no segregation. One part sums the energies on the 4 atomic planes of B nearest the fault, and is uncertain by about 0.3, from the reference alone. The other is from the fault's own stress, as each per cent changes the lattice by +0.292%, taken as alike along all axes.", "r2SCAN": -0.4, "its_parts": {"from_the_sites": -3.8, "from_the_lattice": 3.4}}, "relaxation_volume_at_the_reference_from_the_cell's_pressure_r2SCAN_ang3": 24.1, "clean_fault_r2SCAN": {"energy_mJ_per_m2": 15.7, "expansion_along_the_normal_ang": 0.021, "volume_for_each_site_ang3": 13.73}, "perfect_crystal_r2SCAN": {"space_group": "F-43m (216)", "unstrained_cell_to_which_the_indices_refer": {"a_ang": 4.787, "b_ang": 4.787, "c_ang": 4.787, "alpha": 90.0, "beta": 90.0, "gamma": 90.0}, "bulk_modulus_at_fixed_shape_and_sites_GPa": 142, "unstrained_gap_on_its_own_denser_mesh_eV": 1.4}, "structures_r2SCAN": {"about": "The atoms are those nearest the guest, in Å from it, with z along the fault's normal.", "cell_ang": [[10.154, -5.862, 0.0], [0.0, 11.725, 0.0], [0.0, 0.0, 33.204]], "at_a_height_of_-1.05_ang": ["In 0.000 0.000 0.000", "As 1.965 1.134 -0.835", "As 0.000 -2.268 -0.834", "As -1.965 1.134 -0.835", "As 0.000 0.000 2.424", "B 1.749 2.997 -0.032", "B 3.470 0.016 -0.032", "B -1.721 -3.012 -0.032", "B 1.722 -3.012 -0.032", "B -3.469 0.016 -0.031", "B -1.748 2.997 -0.032", "B 1.730 0.999 2.853", "B 0.000 -1.999 2.853", "B -1.731 1.000 2.853", "B 0.001 -2.012 -2.865", "B -1.741 1.005 -2.865", "B 1.743 1.005 -2.865"], "at_the_reference": ["In 0.000 0.000 0.000", "As 1.966 1.135 -0.822", "As 0.000 -2.269 -0.822", "As -1.966 1.135 -0.822", "As 0.000 0.001 2.415", "B 1.725 -3.008 -0.017", "B 1.743 2.998 -0.017", "B 3.468 0.011 -0.017", "B -1.724 -3.009 -0.017", "B -3.468 0.011 -0.017", "B -1.743 2.998 -0.017", "B -1.731 -0.999 2.842", "B 1.732 -0.999 2.841", "B 0.000 2.000 2.841", "B -1.742 1.005 -2.853", "B 1.743 1.005 -2.853", "B 0.000 -2.013 -2.852"]}, "run_times": ["r²SCAN relaxation of the perfect crystal, in VASP (2 atoms): 78 s on 16 vCPUs (AMD EPYC).", "r²SCAN relaxation of a fault, with single points of it and of the perfect crystal, in VASP (24 atoms): 210 s on 32 vCPUs (AMD EPYC).", "a search of a guest's sites and forms on the learned potential PET-MAD (288 atoms): 171 s on 16 vCPUs (AMD EPYC).", "r²SCAN runs of the wide cell without a guest, in VASP, 2 runs (288 atoms): 874 to 4,587 s each on 32 vCPUs (AMD EPYC, Intel Xeon).", "r²SCAN relaxation and single point of a guest at one site, in VASP, 6 runs (288 atoms): 4,572 to 5,730 s each on 32 vCPUs (AMD EPYC).", "HSE06 single points on r²SCAN's structures, in VASP, 3 runs (288 atoms): 4,182 to 5,296 s each on 32 vCPUs (AMD EPYC, Intel Xeon).", "PBEsol search for the perfect crystal's volume, in VASP (2 atoms): 12 s on 16 vCPUs (AMD EPYC).", "PBEsol single points on r²SCAN's structures, in VASP, 3 runs (288 atoms): 382 to 397 s each on 32 vCPUs (AMD EPYC, Intel Xeon)."]}